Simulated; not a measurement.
{"series": "Guests at the Σ9 (221)[1-10] symmetric tilt boundary of Al (fcc)", "what_changes": "the guest", "about": "These values are gathered from the members' own records, and the series may have further members that aren't given here. A pair of members is compared in the methods that have both. The methods disagree on it if two put it in opposite orders, each by more than any stated margin, and it's otherwise too close to tell if one is within that margin. Signs are counted likewise. A percentage is null where the mean size is within the margin. Agreement between methods doesn't show that they're right.", "quantities": [{"quantity": "segregation energy, in eV: the guest's lowest form at the boundary less its lowest in the bulk, so negative where it's bound", "methods_and_checks": ["r²SCAN relaxations, from a learned potential's search, with the other methods as single points on those structures, scaled to their own lattices. They're at 0 K, with one guest in a small periodic cell. In our tests on 14 cases in metals, twice the area moved the lowest segregation energy by 0.04 eV on average (6% of the mean size, and at most 0.20 eV), and the change in the work of separation by 0.05 eV on average (5% of the mean size, and at most 0.39 eV). Harder searches on other potentials found a form over 0.05 eV lower, in the bulk or at the boundary, in none of 40 random cases, and on the faces in 1 of 40. This sort missed its lab check, of segregation energies in metals. Differences between guests' enthalpies in one metal were off by 0.43 eV, or 139% of their measured size. The median of three of our higher-energy boundaries stood for a polycrystal. Ours is the lowest site's energy at 0 K, while a measurement is made hot, and averages over many sites."], "members": [{"member": "Cu", "r²SCAN": -0.36, "PBEsol": -0.4, "RPBE": -0.28}, {"member": "Ga", "r²SCAN": -0.22, "PBEsol": -0.16, "RPBE": -0.15}, {"member": "Cd", "r²SCAN": -0.3, "PBEsol": -0.23, "RPBE": -0.27}, {"member": "Hg", "r²SCAN": -0.49, "PBEsol": -0.35, "RPBE": -0.36}, {"member": "Pb", "r²SCAN": -0.76, "PBEsol": -0.65, "RPBE": -0.67}, {"member": "Bi", "r²SCAN": -0.85, "PBEsol": -0.72, "RPBE": -0.72}], "agreement": {"margin": 0.05, "all methods": {"on_each_member's_sign": {"agree": 6, "disagree": 0}, "on_each_pair's_order": {"agree": 12, "disagree": 0, "too_close_to_tell": 3}}, "PBEsol against r²SCAN": {"on_each_member's_sign": {"agree": 6, "disagree": 0}, "on_each_pair's_order": {"agree": 14, "disagree": 0, "too_close_to_tell": 1}, "mean_difference": 0.0783, "mean_absolute_difference_as_percent_of_the_mean_size": 18.5, "mean_absolute_difference_in_changes_between_members_as_percent_of_their_mean_size": 24.7}, "RPBE against r²SCAN": {"on_each_member's_sign": {"agree": 6, "disagree": 0}, "on_each_pair's_order": {"agree": 13, "disagree": 0, "too_close_to_tell": 2}, "mean_difference": 0.0883, "mean_absolute_difference_as_percent_of_the_mean_size": 17.8, "mean_absolute_difference_in_changes_between_members_as_percent_of_their_mean_size": 14.8}}}, {"quantity": "change in the ideal work of separation, in eV for each guest, when the boundary is parted into two free faces, with the guest in its lowest form on or just under either face", "methods_and_checks": ["r²SCAN relaxations, from a learned potential's search, with the other methods as single points on those structures, scaled to their own lattices. They're at 0 K, with one guest in a small periodic cell. In our tests on 14 cases in metals, twice the area moved the lowest segregation energy by 0.04 eV on average (6% of the mean size, and at most 0.20 eV), and the change in the work of separation by 0.05 eV on average (5% of the mean size, and at most 0.39 eV). Harder searches on other potentials found a form over 0.05 eV lower, in the bulk or at the boundary, in none of 40 random cases, and on the faces in 1 of 40. This sort passed its lab check, of the sign of a guest's effect on cohesion in metals. Most of those measurements are loose, and the size of the change is unchecked."], "members": [{"member": "Cu", "r²SCAN": 0.23, "PBEsol": 0.29, "RPBE": 0.12}, {"member": "Ga", "r²SCAN": -0.2, "PBEsol": -0.19, "RPBE": -0.28}, {"member": "Cd", "r²SCAN": -0.59, "PBEsol": -0.48, "RPBE": -0.62}, {"member": "Hg", "r²SCAN": -0.59, "PBEsol": -0.51, "RPBE": -0.74}, {"member": "Pb", "r²SCAN": -1.57, "PBEsol": -1.21, "RPBE": -1.4}, {"member": "Bi", "r²SCAN": -1.86, "PBEsol": -1.4, "RPBE": -1.55}], "agreement": {"margin": 0.05, "all methods": {"on_each_member's_sign": {"agree": 6, "disagree": 0}, "on_each_pair's_order": {"agree": 14, "disagree": 0, "too_close_to_tell": 1}}, "PBEsol against r²SCAN": {"on_each_member's_sign": {"agree": 6, "disagree": 0}, "on_each_pair's_order": {"agree": 14, "disagree": 0, "too_close_to_tell": 1}, "mean_difference": 0.18, "mean_absolute_difference_as_percent_of_the_mean_size": 21.4, "mean_absolute_difference_in_changes_between_members_as_percent_of_their_mean_size": 21.8}, "RPBE against r²SCAN": {"on_each_member's_sign": {"agree": 6, "disagree": 0}, "on_each_pair's_order": {"agree": 14, "disagree": 0, "too_close_to_tell": 1}, "mean_difference": 0.0183, "mean_absolute_difference_as_percent_of_the_mean_size": 16.9, "mean_absolute_difference_in_changes_between_members_as_percent_of_their_mean_size": 21.9}}}]}